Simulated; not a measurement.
{"series": "Pairs of Be on a site of Ga with a defect on a site of Ga in β-Ga2O3, at the charge -1", "what_changes": "the partner", "about": "These values are gathered from the members' own records, and the series may have further members that aren't given here. A pair of members is compared in the methods that have both. The methods disagree on it if two put it in opposite orders, each by more than any stated margin, and it's otherwise too close to tell if one is within that margin. Signs are counted likewise. A percentage is null where the mean size is within the margin. Agreement between methods doesn't show that they're right.", "quantities": [{"quantity": "the relaxation volume with the Fermi level tied to the valence band's edge, in Å³", "methods_and_checks": ["Plane-wave PAW DFT, from supercells' stresses, with each method on its own lattice. Against measurements, and as a share of their mean size, HSE06 missed the volumes of 12 dopants in Si, Ge, GaAs and diamond by 20% on average, the pressure shifts of 16 levels in Si, Ge, GaAs and InP by 19%, and the traceless dipoles of 6 defects in Si and diamond by 26%, with every clear sign right. Most of those levels' shifts are largely the band's own. No other host was checked, and so no oxide or nitride."], "members": [{"member": "Ca on a site of Ga", "HSE06": 4.8, "DD-r²SCAN": 5.0, "r²SCAN": 4.5}, {"member": "Fe on a site of Ga", "HSE06": -5.5, "DD-r²SCAN": -5.1, "r²SCAN": -5.2}, {"member": "Li on a site of Ga", "HSE06": 0.6, "DD-r²SCAN": 0.2, "r²SCAN": 0.0}, {"member": "Mg on a site of Ga", "HSE06": -3.0, "DD-r²SCAN": -2.7, "r²SCAN": -3.4}, {"member": "Ti on a site of Ga", "HSE06": -3.9, "DD-r²SCAN": -3.3, "r²SCAN": -3.5}, {"member": "Zn on a site of Ga", "HSE06": -3.1, "DD-r²SCAN": -2.9, "r²SCAN": -3.7}], "agreement": {"margin": 0.7, "all methods": {"on_each_member's_sign": {"agree": 5, "disagree": 0, "too_close_to_tell": 1}, "on_each_pair's_order": {"agree": 12, "disagree": 0, "too_close_to_tell": 3}}, "DD-r²SCAN against HSE06": {"on_each_member's_sign": {"agree": 5, "disagree": 0, "too_close_to_tell": 1}, "on_each_pair's_order": {"agree": 12, "disagree": 0, "too_close_to_tell": 3}, "mean_difference": 0.217, "mean_absolute_difference_as_percent_of_the_mean_size": 10.0, "mean_absolute_difference_in_changes_between_members_as_percent_of_their_mean_size": 8.8}, "r²SCAN against HSE06": {"on_each_member's_sign": {"agree": 5, "disagree": 0, "too_close_to_tell": 1}, "on_each_pair's_order": {"agree": 12, "disagree": 0, "too_close_to_tell": 3}, "mean_difference": -0.2, "mean_absolute_difference_as_percent_of_the_mean_size": 12.4, "mean_absolute_difference_in_changes_between_members_as_percent_of_their_mean_size": 12.0}}}]}